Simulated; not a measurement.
{"series": "Adsorption of compounds of Mo on Ge(100)-(2×1), with one H on each dimer atom", "what_changes": "the ligands", "about": "These values are gathered from the members' own records, and the series may have further members that aren't given here. A pair of members is compared in the methods that have both. The methods disagree on it if two put it in opposite orders, each by more than any stated margin, and it's otherwise too close to tell if one is within that margin. Signs are counted likewise. A percentage is null where the mean size is within the margin. Agreement between methods doesn't show that they're right.", "quantities": [{"quantity": "adsorption energy, in eV", "methods_and_checks": ["Plane-wave PAW DFT, with one adsorbate in a periodic slab's cell. A learned potential proposed the poses, r²SCAN+rVV10 relaxed the best, and the other functionals took its lowest structure, which they relaxed again on metals and left as it was elsewhere, so another form may be lower in them. Each value is for the lowest structure found in which the adsorbate stays whole, counted from the clean slab and the free adsorbate, and is negative for binding. A member that reacted in every start, or in effect in its lowest structure, is missing. Reactions weren't searched for and no barrier was calculated, so a member with no remark on a lower product may be only metastable too. Members can also differ in their cell, as each one's coverage shows, and unlike surfaces in their slab's thickness and in how fully they're ended."], "members": [{"member": "MoO2Cl2", "note": "0.8 per nm²; no bond to the surface; the search also met a lower product of a reaction, at -0.50 eV in r²SCAN+rVV10; its class is unchecked against measurements", "r²SCAN+rVV10": -0.48, "rev-vdW-DF2": -0.39, "RPBE-D3": -0.5, "HSE06-D3": -0.68, "ωB97M-V": -0.52}, {"member": "MoCl5", "note": "0.8 per nm²; Mo bonded to the surface's H at 1.96 Å; its class is unchecked against measurements; its own record has a doubt", "r²SCAN+rVV10": -0.92, "rev-vdW-DF2": -0.87, "RPBE-D3": -0.98, "HSE06-D3": -1.08}, {"member": "Mo(CO)6", "note": "0.8 per nm²; no bond to the surface; its class is unchecked against measurements", "r²SCAN+rVV10": -0.45, "rev-vdW-DF2": -0.36, "RPBE-D3": -0.43, "HSE06-D3": -0.59, "ωB97M-V": -0.53}], "agreement": {"margin": 0.05, "all methods": {"on_each_member's_sign": {"agree": 3, "disagree": 0}, "on_each_pair's_order": {"agree": 2, "disagree": 0, "too_close_to_tell": 1}}, "rev-vdW-DF2 against r²SCAN+rVV10": {"on_each_member's_sign": {"agree": 3, "disagree": 0}, "on_each_pair's_order": {"agree": 2, "disagree": 0, "too_close_to_tell": 1}, "mean_difference": 0.0767, "mean_absolute_difference_as_percent_of_the_mean_size": 12.4, "mean_absolute_difference_in_changes_between_members_as_percent_of_their_mean_size": 8.5}, "RPBE-D3 against r²SCAN+rVV10": {"on_each_member's_sign": {"agree": 3, "disagree": 0}, "on_each_pair's_order": {"agree": 2, "disagree": 0, "too_close_to_tell": 1}, "mean_difference": -0.02, "mean_absolute_difference_as_percent_of_the_mean_size": 5.4, "mean_absolute_difference_in_changes_between_members_as_percent_of_their_mean_size": 17.0}, "HSE06-D3 against r²SCAN+rVV10": {"on_each_member's_sign": {"agree": 3, "disagree": 0}, "on_each_pair's_order": {"agree": 2, "disagree": 0, "too_close_to_tell": 1}, "mean_difference": -0.167, "mean_absolute_difference_as_percent_of_the_mean_size": 27.0, "mean_absolute_difference_in_changes_between_members_as_percent_of_their_mean_size": 12.8}, "ωB97M-V against r²SCAN+rVV10": {"on_each_member's_sign": {"agree": 2, "disagree": 0}, "on_each_pair's_order": {"agree": 0, "disagree": 0, "too_close_to_tell": 1}, "mean_difference": -0.06, "mean_absolute_difference_as_percent_of_the_mean_size": 12.9, "mean_absolute_difference_in_changes_between_members_as_percent_of_their_mean_size": null}}}]}